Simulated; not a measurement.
{"material": "amorphous Si₇₆Ta₁₇Y₇ oxide", "family": "silicate, aluminate and oxynitride glasses", "design": {"Al": 0, "Mg": 0, "Sr": 0, "La": 0, "Y": 7, "Sc": 0, "Ta": 17, "Ti": 0, "nitrogen": 0}, "nominal_atomic_percent": {"Si": 24.92, "Ta": 5.57, "Y": 2.29, "O": 67.21}, "method": "One small cell of this glass, which a learned potential quenched from the melt. r²SCAN in the DFT code relaxed the atoms without spin, in a cell whose volume the potential had set, and HSE06 was run on the result. A gap lies between a cell's highest filled and lowest empty levels at Γ, so tail and defect states count. The formation energy is from the elements' crystals and O₂ and N₂ molecules, with no correction. The quench is many orders of magnitude faster than any real melt's, and the glass has no hydrogen or pores, so a deposited film may be denser or lighter. This composition may crystallise or unmix when it is really melted.", "check_against_measurements": "None of these values has been checked against measurements.", "atoms_in_the_cell": {"O": 53, "Si": 20, "Ta": 4, "Y": 2}, "shows_crystalline_order": false, "formation_energy_ev_per_atom": -2.943, "r2scan_gap_ev": 4.653, "hse06_gap_ev": 5.846, "relaxation": {"converged": true, "steps": 8, "energy_change_ev": -0.152, "largest_force_left_ev_per_angstrom": 0.049}, "structure_from_the_learned_potential": {"cubic_cell_side_angstrom": 10.701, "positions_angstrom": {"O": [[9.154, 10.592, 10.355], [1.713, 10.582, 6.592], [1.607, 10.631, 3.377], [5.724, 4.645, 2.05], [4.05, 5.664, 5.56], [6.315, 2.444, 8.054], [0.591, 5.951, 5.341], [10.219, 1.654, 1.409], [5.342, 2.198, 0.456], [8.752, 1.601, 8.268], [3.194, 8.077, 6.277], [4.458, 3.211, 6.41], [0.128, 3.086, 3.628], [4.477, 0.62, 2.403], [0.152, 8.454, 6.045], [2.107, 3.765, 5.63], [9.579, 7.403, 0.69], [3.986, 1.174, 8.045], [3.462, 6.073, 2.378], [2.939, 1.538, 10.401], [10.05, 10.029, 7.866], [10.224, 0.38, 5.448], [9.37, 6.445, 7.046], [2.233, 5.789, 7.364], [4.644, 6.718, 8.012], [0.786, 10.035, 0.981], [7.87, 2.393, 5.939], [0.098, 4.224, 7.293], [8.482, 9.267, 2.675], [2.725, 8.599, 2.046], [8.273, 4.161, 7.925], [0.534, 4.077, 0.556], [3.861, 3.804, 3.724], [0.314, 8.261, 2.903], [10.333, 5.607, 2.268], [8.127, 1.227, 3.515], [7.433, 3.882, 3.906], [5.274, 9.589, 7.41], [3.419, 3.835, 1.081], [5.765, 1.887, 4.374], [9.108, 7.174, 4.537], [8.305, 3.874, 1.551], [0.381, 1.077, 9.62], [10.026, 5.598, 9.424], [3.059, 9.691, 8.823], [7.696, 6.277, 2.523], [3.968, 0.112, 5.073], [6.272, 10.09, 3.846], [4.413, 7.488, 0.35], [1.844, 6.761, 0.365], [4.162, 3.491, 9.157], [6.868, 0.188, 1.413], [4.847, 10.518, 10.429]], "Si": [[5.065, 0.482, 3.939], [4.137, 4.613, 2.322], [10.542, 0.47, 0.378], [4.745, 2.655, 7.883], [9.697, 0.488, 8.906], [7.813, 2.655, 7.524], [5.396, 0.692, 1.044], [1.24, 4.931, 6.408], [7.524, 10.532, 2.876], [7.33, 2.341, 4.429], [7.269, 4.728, 2.505], [3.151, 7.248, 1.283], [3.581, 6.579, 6.842], [9.575, 5.109, 7.951], [1.358, 9.411, 2.39], [10.144, 7.053, 5.741], [3.586, 0.371, 9.465], [3.703, 4.111, 5.298], [0.146, 10.012, 6.452], [3.93, 2.85, 10.639]], "Ta": [[9.249, 7.508, 2.641], [3.584, 9.862, 6.727], [0.138, 5.998, 0.401], [10.145, 3.478, 1.973]], "Y": [[1.147, 1.473, 4.675], [5.075, 8.331, 9.275]]}}, "structure_relaxed_by_dft": {"cubic_cell_side_angstrom": 10.701, "positions_angstrom": {"O": [[9.161, 10.576, 10.322], [1.659, 10.592, 6.579], [1.564, 10.642, 3.355], [5.732, 4.652, 1.992], [4.067, 5.712, 5.616], [6.346, 2.418, 8.076], [0.641, 5.949, 5.34], [10.217, 1.628, 1.38], [5.351, 2.208, 0.506], [8.801, 1.612, 8.25], [3.13, 8.085, 6.332], [4.504, 3.269, 6.448], [0.154, 3.114, 3.593], [4.471, 0.603, 2.428], [0.16, 8.444, 6.018], [2.15, 3.774, 5.648], [9.613, 7.421, 0.67], [4.01, 1.199, 8.059], [3.501, 6.112, 2.398], [2.963, 1.578, 10.414], [10.006, 9.991, 7.844], [10.167, 0.344, 5.418], [9.397, 6.43, 7.016], [2.237, 5.777, 7.402], [4.623, 6.766, 8.064], [0.796, 10.01, 0.943], [7.878, 2.387, 5.929], [0.103, 4.203, 7.263], [8.457, 9.248, 2.668], [2.737, 8.634, 2.073], [8.275, 4.168, 7.898], [0.54, 4.068, 0.537], [3.935, 3.87, 3.76], [0.287, 8.278, 2.881], [10.286, 5.596, 2.208], [8.078, 1.224, 3.504], [7.353, 3.869, 3.906], [5.226, 9.55, 7.393], [3.42, 3.855, 1.111], [5.741, 1.843, 4.416], [9.152, 7.117, 4.494], [8.305, 3.849, 1.57], [0.389, 1.034, 9.584], [10.023, 5.586, 9.387], [3.056, 9.732, 8.823], [7.694, 6.258, 2.502], [3.937, 0.08, 5.075], [6.258, 10.061, 3.862], [4.393, 7.536, 0.34], [1.841, 6.764, 0.425], [4.226, 3.521, 9.191], [6.849, 0.167, 1.424], [4.828, 10.531, 10.444]], "Si": [[5.049, 0.442, 3.962], [4.163, 4.651, 2.334], [10.551, 0.447, 0.344], [4.78, 2.666, 7.913], [9.707, 0.461, 8.885], [7.841, 2.655, 7.513], [5.381, 0.69, 1.069], [1.262, 4.929, 6.413], [7.502, 10.505, 2.889], [7.294, 2.335, 4.432], [7.267, 4.709, 2.496], [3.156, 7.281, 1.301], [3.567, 6.597, 6.903], [9.591, 5.101, 7.921], [1.337, 9.411, 2.378], [10.173, 7.03, 5.709], [3.577, 0.404, 9.475], [3.735, 4.162, 5.332], [0.112, 9.999, 6.435], [3.958, 2.876, 10.668]], "Ta": [[9.24, 7.483, 2.607], [3.553, 9.853, 6.742], [0.134, 6.003, 0.368], [10.154, 3.458, 1.941]], "Y": [[1.074, 1.444, 4.672], [5.138, 8.361, 9.298]]}}, "run_times": ["a learned potential's quench at 7 K/ps in LAMMPS, 4 melts to a run, 4 runs (402 to 403 atoms): 3,101 to 4,775 s each on 4 vCPUs (AMD EPYC).", "a learned potential's quench of 6 small cells in LAMMPS (79 atoms): 196 s on 4 vCPUs (AMD EPYC).", "r²SCAN relaxation, 6 runs (79 to 80 atoms): 32 to 94 s each on 16 vCPUs (AMD EPYC, Intel Xeon).", "r²SCAN single point, 6 runs (79 to 80 atoms): 6 to 13 s each on 16 vCPUs (AMD EPYC, Intel Xeon).", "HSE06 single point, 6 runs (79 to 80 atoms): 12 to 25 s each on 16 vCPUs (AMD EPYC, Intel Xeon)."]}